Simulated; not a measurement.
{"material": "amorphous Si₆₉Al₃₁ oxynitride with 26% N", "family": "silicate, aluminate and oxynitride glasses", "design": {"Al": 31, "Mg": 0, "Sr": 0, "La": 0, "Y": 0, "Sc": 0, "Ta": 0, "Ti": 0, "nitrogen": 26}, "nominal_atomic_percent": {"Si": 26.21, "Al": 11.78, "O": 45.89, "N": 16.12}, "method": "One small cell of this glass, which a learned potential quenched from the melt. r²SCAN in the DFT code relaxed the atoms without spin, in a cell whose volume the potential had set, and HSE06 was run on the result. A gap lies between a cell's highest filled and lowest empty levels at Γ, so tail and defect states count. The formation energy is from the elements' crystals and O₂ and N₂ molecules, with no correction. The quench is many orders of magnitude faster than any real melt's, and the glass has no hydrogen or pores, so a deposited film may be denser or lighter. This composition may crystallise, unmix or lose nitrogen when it is really melted.", "check_against_measurements": "None of these values has been checked against measurements.", "atoms_in_the_cell": {"Al": 9, "N": 13, "O": 36, "Si": 21}, "shows_crystalline_order": false, "formation_energy_ev_per_atom": -2.393, "r2scan_gap_ev": 3.779, "hse06_gap_ev": 4.723, "relaxation": {"converged": true, "steps": 7, "energy_change_ev": -0.07, "largest_force_left_ev_per_angstrom": 0.019}, "structure_from_the_learned_potential": {"cubic_cell_side_angstrom": 10.017, "positions_angstrom": {"Al": [[6.847, 3.179, 2.565], [5.487, 9.273, 5.041], [7.023, 0.55, 3.185], [9.908, 6.933, 5.005], [5.837, 3.442, 6.911], [5.785, 7.782, 2.333], [1.892, 4.116, 5.763], [7.942, 5.6, 7.458], [6.697, 7.876, 9.769]], "N": [[7.258, 7.083, 8.311], [7.495, 7.461, 1.431], [2.572, 4.988, 7.264], [6.167, 6.397, 3.502], [9.819, 1.485, 8.512], [7.443, 9.795, 9.932], [6.485, 7.891, 5.728], [3.652, 7.753, 7.99], [8.175, 9.64, 7.222], [2.729, 2.296, 8.655], [9.054, 6.02, 3.548], [9.686, 8.837, 9.768], [0.783, 0.948, 3.133]], "O": [[4.359, 6.263, 5.66], [8.404, 9.725, 2.547], [1.812, 0.046, 7.315], [7.759, 2.453, 9.872], [2.963, 1.514, 1.289], [0.174, 3.406, 3.966], [7.473, 4.615, 1.861], [6.753, 0.542, 5.006], [5.649, 9.278, 3.22], [2.475, 9.283, 2.848], [0.449, 6.216, 0.02], [2.391, 7.792, 0.455], [4.883, 4.025, 8.295], [3.994, 9.519, 5.855], [3.641, 1.456, 3.78], [1.246, 4.956, 2.145], [8.687, 4.218, 8.121], [7.156, 2.236, 6.993], [8.886, 6.886, 6.454], [3.549, 9.826, 9.462], [5.449, 3.386, 3.508], [0.178, 3.602, 0.128], [5.027, 7.886, 0.524], [9.203, 1.31, 5.388], [6.359, 1.552, 1.818], [5.207, 1.644, 9.626], [2.672, 4.643, 9.93], [2.937, 3.862, 4.406], [6.66, 5.07, 6.199], [8.106, 2.139, 3.312], [2.112, 7.569, 6.18], [0.259, 8.21, 1.938], [4.718, 2.659, 5.877], [1.269, 2.648, 6.478], [1.015, 5.511, 4.913], [0.288, 8.529, 4.511]], "Si": [[3.596, 1.371, 9.801], [7.824, 1.011, 6.202], [9.102, 2.987, 9.092], [8.909, 10.009, 8.757], [2.867, 8.917, 6.815], [1.168, 4.819, 0.52], [2.523, 0.932, 2.758], [7.646, 8.019, 6.937], [0.33, 4.937, 3.483], [8.585, 8.844, 1.217], [0.794, 7.743, 0.398], [1.412, 1.619, 7.7], [3.666, 8.243, 9.6], [3.259, 3.995, 8.498], [5.934, 6.346, 5.221], [6.662, 1.321, 0.219], [9.621, 1.913, 3.939], [3.227, 6.485, 6.839], [7.639, 6.044, 2.625], [4.2, 2.892, 4.38], [0.846, 9.205, 3.196]]}}, "structure_relaxed_by_dft": {"cubic_cell_side_angstrom": 10.017, "positions_angstrom": {"Al": [[6.844, 3.189, 2.552], [5.494, 9.269, 5.051], [7.025, 0.555, 3.188], [9.92, 6.944, 5.001], [5.827, 3.449, 6.923], [5.791, 7.77, 2.336], [1.909, 4.114, 5.765], [7.968, 5.601, 7.458], [6.713, 7.853, 9.769]], "N": [[7.261, 7.082, 8.299], [7.497, 7.456, 1.428], [2.584, 4.985, 7.258], [6.18, 6.382, 3.497], [9.811, 1.473, 8.511], [7.455, 9.799, 9.928], [6.491, 7.885, 5.721], [3.662, 7.762, 7.986], [8.175, 9.633, 7.216], [2.722, 2.297, 8.647], [9.069, 6.048, 3.542], [9.687, 8.824, 9.771], [0.793, 0.96, 3.155]], "O": [[4.376, 6.254, 5.671], [8.407, 9.733, 2.536], [1.812, 0.037, 7.308], [7.729, 2.473, 9.856], [2.961, 1.548, 1.291], [0.129, 3.421, 3.99], [7.519, 4.612, 1.863], [6.753, 0.546, 5.01], [5.668, 9.266, 3.226], [2.475, 9.307, 2.822], [0.409, 6.195, 0.067], [2.391, 7.73, 0.44], [4.881, 4.034, 8.319], [4.005, 9.529, 5.86], [3.633, 1.481, 3.786], [1.232, 4.911, 2.151], [8.713, 4.202, 8.098], [7.134, 2.227, 7.001], [8.893, 6.888, 6.451], [3.478, 9.813, 9.509], [5.446, 3.412, 3.491], [0.169, 3.583, 0.125], [5.036, 7.884, 0.524], [9.197, 1.315, 5.392], [6.355, 1.549, 1.809], [5.195, 1.599, 9.61], [2.65, 4.645, 9.923], [2.92, 3.886, 4.38], [6.671, 5.079, 6.204], [8.09, 2.135, 3.318], [2.146, 7.579, 6.157], [0.254, 8.216, 1.947], [4.692, 2.724, 5.878], [1.28, 2.638, 6.471], [1.011, 5.511, 4.918], [0.311, 8.547, 4.508]], "Si": [[3.58, 1.368, 9.804], [7.824, 1.016, 6.207], [9.094, 2.977, 9.087], [8.905, 9.989, 8.757], [2.883, 8.92, 6.82], [1.155, 4.797, 0.532], [2.531, 0.957, 2.752], [7.647, 8.017, 6.928], [0.328, 4.937, 3.493], [8.594, 8.846, 1.216], [0.792, 7.722, 0.413], [1.414, 1.61, 7.69], [3.664, 8.232, 9.602], [3.255, 3.997, 8.496], [5.941, 6.335, 5.226], [6.653, 1.318, 0.217], [9.608, 1.919, 3.941], [3.234, 6.482, 6.834], [7.652, 6.039, 2.622], [4.19, 2.923, 4.371], [0.858, 9.23, 3.196]]}}, "run_times": ["a learned potential's quench at 7 K/ps in LAMMPS, 4 melts to a run, 4 runs (400 to 403 atoms): 3,716 to 5,460 s each on 4 vCPUs (AMD EPYC).", "a learned potential's quench of 6 small cells in LAMMPS (79 atoms): 296 s on 4 vCPUs (Intel Xeon).", "r²SCAN relaxation, 6 runs (79 atoms): 13 to 44 s each on 16 vCPUs (AMD EPYC, Intel Xeon).", "r²SCAN single point, 6 runs (79 atoms): 6 to 12 s each on 16 vCPUs (AMD EPYC, Intel Xeon).", "HSE06 single point, 6 runs (79 atoms): 11 to 38 s each on 16 vCPUs (AMD EPYC, Intel Xeon)."]}